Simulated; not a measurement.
{"formula": "Zr5Ga3S", "space_group": "P6_3/mcm", "property": "Bader charges", "method": {"name": "r²SCAN, with Bader's analysis of the density", "program": "our DFT code", "known_error": "In our tests on over 100 crystals, our DFT code's and VASP's mean charges of an element differed by 0.01 e in the median, and by about 0.3 e at most, in perchlorates, where our DFT code's match a calculation with all the electrons."}, "notes": ["Sites are numbered by element in the order of the structure's list, and are given only where an element's atoms differ by 0.05 e or more.", "A Bader charge is not an oxidation state: in a salt it's usually smaller, and in an alloy it also counts how the atoms share the space.", "Our own script averages the atoms' charges, and gives any maximum of the density on a bond between two like atoms of a non-metal or metalloid to those atoms.", "Electrons between the atoms, as in an electride, count as an atom's unless the density has a maximum there."], "structure": {"cell": {"a": 8.189, "c": 5.969}, "sites": [["Zr", "4d", "1/3", "2/3", 0], ["Zr", "6g", 0.255, 0, 0.25], ["Ga", "6g", 0.6029, 0, 0.25], ["S", "2b", 0, 0, 0]], "relaxed_in": "r²SCAN", "starting_structure": "a guess, made by putting other elements into another crystal's structure, and relaxing or resizing it with learned potentials"}, "values": {"mean_charges_e": {"Zr": 1.27, "Ga": -1.62, "S": -1.5}, "charges_of_unlike_sites_e": {"Zr1": 1.08, "Zr2": 1.39}, "mean_basin_volumes_Å3": {"Zr": 16.2, "Ga": 24.4, "S": 18.9}}, "ground_state": {"method": "r²SCAN", "program": "our DFT code", "energy_above_hull_meV_per_atom": 0, "magnetic_order": "none"}, "run_times": {"this_property": ["Our DFT code, r²SCAN single point with Bader charges (18 atoms, 324 k-points): 44 s on 4 vCPUs (AMD EPYC)."]}}